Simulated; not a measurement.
{"series": "Single impacts of Ne at 25 eV on Si(100), along the normal, aimed at a point 0.1 Å from the highest atom of the first element in the host's formula", "what_changes": "the surface's ending or coverage, and with it the atoms at the aim", "about": "These values are gathered from the members' own records, and the series may have further members that aren't given here. A pair of members is compared in the methods that have both. The methods disagree on it if two put it in opposite orders, each by more than any stated margin, and it's otherwise too close to tell if one is within that margin. Signs are counted likewise. A percentage is null where the mean size is within the margin. Agreement between methods doesn't show that they're right.", "quantities": [{"quantity": "the share of its energy that the projectile takes away, in %", "methods_and_checks": ["Each value is from one trajectory of a neutral atom into a slab at rest, by Born–Oppenheimer dynamics in VASP in the functional that is named. It hasn't been checked against measurements. The periodic cells are small, which can change what leaves and the damage. Such cells were tested against much larger ones with Ar, on a learned potential. Where either cell lost an atom off its top, both lost as many in about 70%. The counts of broken bonds differed by 28% of their mean. Bonds are judged by distance."], "members": [{"member": "Si(100)-(2×1), with one Br on each dimer atom", "note": "In r²SCAN: The Ne is reflected, and keeps 9.25 eV (37.0% of its energy). Nothing else leaves within 499 fs. Once relaxed, atoms of the slab that have moved by over 1 Å: 2 Br (the deepest began 2.1 Å above the host's top). The furthest move is 3.52 Å. Bonds between its remaining atoms that are broken: 1 Si–Br and 1 Si–Si. New ones: 2 Si–Br (2.36 to 2.42 Å).", "r²SCAN": 37.0}, {"member": "Si(100)-(2×1), with one Cl on each dimer atom", "note": "In r²SCAN: The Ne is reflected, and keeps 1.05 eV (4.2% of its energy). Nothing else leaves within 527 fs. Once relaxed, atoms of the slab that have moved by over 1 Å: 2 Si and 4 Cl (the deepest began level with the host's top). The furthest move is 4.74 Å. Bonds between its remaining atoms that are broken: 3 Si–Si and 2 Si–Cl. New ones: 4 Si–Cl (2.14 to 2.39 Å). Its own record lists a doubt.", "r²SCAN": 4.2}, {"member": "Si(100)-(2×1), with one F on each dimer atom", "note": "In r²SCAN: The Ne is reflected, and keeps 1.20 eV (4.8% of its energy). Nothing else leaves within 447 fs. Once relaxed, atoms of the slab that have moved by over 1 Å: 1 F (it began 1.5 Å above the host's top). The furthest move is 7.46 Å. Bonds between its remaining atoms that are broken: 1 Si–F and 1 Si–Si. New ones: 2 Si–F (1.76 to 1.77 Å).", "r²SCAN": 4.8}, {"member": "Si(100)-(2×1), with one H on each dimer atom", "note": "In r²SCAN: The Ne is reflected, and keeps 1.30 eV (5.2% of its energy). Knocked off the top: H. Once relaxed, atoms of the slab that have moved by over 1 Å: 1 Si (it began 1.2 Å beneath the host's top). The furthest move is 1.01 Å. Bonds between its remaining atoms that are broken: 1 Si–Si. New ones: 1 Si–Si (2.47 Å). Its own record lists a doubt.", "r²SCAN": 5.2}, {"member": "bare Si(100), with buckled dimers (p(2×2))", "note": "In r²SCAN: The Ne is reflected, and keeps 0.90 eV (3.6% of its energy). Nothing else leaves within 528 fs. Once relaxed, atoms of the slab that have moved by over 1 Å: 4 Si (the deepest began 5.5 Å beneath the host's top), of which 2 took a like atom's place. The furthest move is 4.56 Å. Bonds between its remaining atoms that are broken: 10 Si–Si. New ones: 15 Si–Si (2.31 to 2.76 Å). Its own record lists a doubt.", "r²SCAN": 3.6}, {"member": "bare Si(100), with buckled dimers (p(2×2)), after adding 13.5 F per nm²", "note": "In r²SCAN: The Ne is reflected, and keeps 5.60 eV (22.4% of its energy). Nothing else leaves within 275 fs. Once relaxed, atoms of the slab that have moved by over 1 Å: 2 Si and 4 F (the deepest began 3.5 Å beneath the host's top), of which 1 took a like atom's place (1 with no change of bonds, as when a group turns). The furthest move is 2.97 Å. Bonds between its remaining atoms that are broken: 2 Si–Si and 1 Si–F. New ones: 1 Si–Si and 1 Si–F (1.63 to 2.44 Å).", "r²SCAN": 22.4, "PBEsol": 22.0, "RPBE": 22.8}]}, {"quantity": "the projectile's greatest depth beneath the top layer of Si atoms, in Å", "methods_and_checks": ["Each value is from one trajectory of a neutral atom into a slab at rest, by Born–Oppenheimer dynamics in VASP in the functional that is named. It hasn't been checked against measurements. That layer's height is the one above which the slab at rest has about one such atom per 30 Å²."], "members": [{"member": "Si(100)-(2×1), with one Br on each dimer atom", "note": "Its highest Si, which is bonded to 3 Si and 1 Br, lies 0.0 Å above that layer, and its highest atom of any kind 2.1 Å.", "r²SCAN": -2.81}, {"member": "Si(100)-(2×1), with one Cl on each dimer atom", "note": "Its highest Si, which is bonded to 3 Si and 1 Cl, lies 0.0 Å above that layer, and its highest atom of any kind 1.9 Å. Its own record lists a doubt.", "r²SCAN": -2.14}, {"member": "Si(100)-(2×1), with one F on each dimer atom", "note": "Its highest Si, which is bonded to 3 Si and 1 F, lies 0.0 Å above that layer, and its highest atom of any kind 1.5 Å.", "r²SCAN": -1.51}, {"member": "Si(100)-(2×1), with one H on each dimer atom", "note": "Its highest Si, which is bonded to 3 Si and 1 H, lies 0.0 Å above that layer, and its highest atom of any kind 1.4 Å. Its own record lists a doubt.", "r²SCAN": -0.87}, {"member": "bare Si(100), with buckled dimers (p(2×2))", "note": "Its highest Si, which is bonded to 3 Si, lies 0.0 Å above that layer, and its highest atom of any kind 0.0 Å. Its own record lists a doubt.", "r²SCAN": -0.86}, {"member": "bare Si(100), with buckled dimers (p(2×2)), after adding 13.5 F per nm²", "note": "Its highest Si, which is bonded to 2 Si and 2 F, lies 0.2 Å above that layer, and its highest atom of any kind 1.2 Å.", "r²SCAN": -1.29, "PBEsol": -1.38, "RPBE": -1.38}]}, {"quantity": "the greatest kinetic energy of any of the slab's atoms, in eV", "methods_and_checks": ["Each value is from one trajectory of a neutral atom into a slab at rest, by Born–Oppenheimer dynamics in VASP in the functional that is named. It hasn't been checked against measurements."], "members": [{"member": "Si(100)-(2×1), with one Br on each dimer atom", "r²SCAN": 8.43}, {"member": "Si(100)-(2×1), with one Cl on each dimer atom", "note": "Its own record lists a doubt.", "r²SCAN": 11.98}, {"member": "Si(100)-(2×1), with one F on each dimer atom", "r²SCAN": 15.07}, {"member": "Si(100)-(2×1), with one H on each dimer atom", "note": "Its own record lists a doubt.", "r²SCAN": 14.88}, {"member": "bare Si(100), with buckled dimers (p(2×2))", "note": "Its own record lists a doubt.", "r²SCAN": 20.45}, {"member": "bare Si(100), with buckled dimers (p(2×2)), after adding 13.5 F per nm²", "r²SCAN": 8.14, "PBEsol": 7.94, "RPBE": 7.88}]}, {"quantity": "the potential energy at the step with the greatest force on the projectile, in eV", "methods_and_checks": ["Single points in VASP on structures from one r²SCAN trajectory for each member, counted from the slab at rest and the projectile far away. All the methods share those structures, and what an impact leaves is partly chance, so their agreement doesn't make a jump between members a trend. No such energy has been checked against a measurement."], "members": [{"member": "Si(100)-(2×1), with one Br on each dimer atom", "r²SCAN": 14.86, "r²SCAN+rVV10": 14.78, "PBEsol": 14.25, "RPBE": 15.1}, {"member": "Si(100)-(2×1), with one Cl on each dimer atom", "note": "Its own record lists a doubt.", "r²SCAN": 12.24, "r²SCAN+rVV10": 12.16, "PBEsol": 11.61, "RPBE": 12.36, "HSE06": 12.16}, {"member": "Si(100)-(2×1), with one F on each dimer atom", "r²SCAN": 10.43, "r²SCAN+rVV10": 10.37, "PBEsol": 10.01, "RPBE": 10.7}, {"member": "Si(100)-(2×1), with one H on each dimer atom", "note": "Its own record lists a doubt.", "r²SCAN": 13.81, "r²SCAN+rVV10": 13.69, "PBEsol": 13.4, "RPBE": 14.42}, {"member": "bare Si(100), with buckled dimers (p(2×2))", "note": "Its own record lists a doubt.", "r²SCAN": 13.98, "r²SCAN+rVV10": 13.9, "PBEsol": 13.79, "RPBE": 14.76}, {"member": "bare Si(100), with buckled dimers (p(2×2)), after adding 13.5 F per nm²", "r²SCAN": 15.31, "r²SCAN+rVV10": 15.22, "PBEsol": 15.11, "RPBE": 16.18}], "agreement": {"margin": 0.2, "all methods": {"on_each_member's_sign": {"agree": 6, "disagree": 0}, "on_each_pair's_order": {"agree": 14, "disagree": 0, "too_close_to_tell": 1}}, "r²SCAN+rVV10 against r²SCAN": {"on_each_member's_sign": {"agree": 6, "disagree": 0}, "on_each_pair's_order": {"agree": 14, "disagree": 0, "too_close_to_tell": 1}, "mean_difference": -0.085, "mean_absolute_difference_as_percent_of_the_mean_size": 0.6, "mean_absolute_difference_in_changes_between_members_as_percent_of_their_mean_size": 1.0}, "PBEsol against r²SCAN": {"on_each_member's_sign": {"agree": 6, "disagree": 0}, "on_each_pair's_order": {"agree": 14, "disagree": 0, "too_close_to_tell": 1}, "mean_difference": -0.41, "mean_absolute_difference_as_percent_of_the_mean_size": 3.1, "mean_absolute_difference_in_changes_between_members_as_percent_of_their_mean_size": 10.6}, "RPBE against r²SCAN": {"on_each_member's_sign": {"agree": 6, "disagree": 0}, "on_each_pair's_order": {"agree": 14, "disagree": 0, "too_close_to_tell": 1}, "mean_difference": 0.482, "mean_absolute_difference_as_percent_of_the_mean_size": 3.6, "mean_absolute_difference_in_changes_between_members_as_percent_of_their_mean_size": 17.6}}}, {"quantity": "the lasting energy of the relaxed slab and of all that left it, in eV", "methods_and_checks": ["Single points in VASP on structures from one r²SCAN trajectory for each member, counted from the slab at rest and the projectile far away. All the methods share those structures, and what an impact leaves is partly chance, so their agreement doesn't make a jump between members a trend. No such energy has been checked against a measurement. The periodic cells are small, which can change what leaves and the damage. Such cells were tested against much larger ones with Ar, on a learned potential. Where either cell lost an atom off its top, both lost as many in about 70%. The counts of broken bonds differed by 28% of their mean. Bonds are judged by distance."], "members": [{"member": "Si(100)-(2×1), with one Br on each dimer atom", "note": "One k-point couples the damage to its periodic images, so each method's value includes +0.16 eV, by which a shifted 2×2 mesh changes r²SCAN's on the same structures.", "r²SCAN": 3.11, "r²SCAN+rVV10": 3.02, "PBEsol": 2.6, "RPBE": 3.21}, {"member": "Si(100)-(2×1), with one Cl on each dimer atom", "note": "One k-point couples the damage to its periodic images, so each method's value includes +0.41 eV, by which a shifted 2×2 mesh changes r²SCAN's on the same structures. Its own record lists a doubt.", "r²SCAN": 7.08, "r²SCAN+rVV10": 6.92, "PBEsol": 6.08, "RPBE": 7.21}, {"member": "Si(100)-(2×1), with one F on each dimer atom", "note": "One k-point couples the damage to its periodic images, so each method's value includes +0.17 eV, by which a shifted 2×2 mesh changes r²SCAN's on the same structures.", "r²SCAN": 3.27, "r²SCAN+rVV10": 3.23, "PBEsol": 2.94, "RPBE": 3.17}, {"member": "Si(100)-(2×1), with one H on each dimer atom", "note": "One k-point couples the damage to its periodic images, so each method's value includes +0.15 eV, by which a shifted 2×2 mesh changes r²SCAN's on the same structures. Its own record lists a doubt.", "r²SCAN": 4.79, "r²SCAN+rVV10": 4.78, "PBEsol": 4.58, "RPBE": 4.62}, {"member": "bare Si(100), with buckled dimers (p(2×2))", "note": "One k-point couples the damage to its periodic images, so each method's value includes +0.86 eV, by which a shifted 2×2 mesh changes r²SCAN's on the same structures. Its own record lists a doubt.", "r²SCAN": 5.75, "r²SCAN+rVV10": 5.62, "PBEsol": 4.45, "RPBE": 5.35}, {"member": "bare Si(100), with buckled dimers (p(2×2)), after adding 13.5 F per nm²", "note": "One k-point couples the damage to its periodic images, so each method's value includes +0.12 eV, by which a shifted 2×2 mesh changes r²SCAN's on the same structures.", "r²SCAN": 3.37, "r²SCAN+rVV10": 3.39, "PBEsol": 3.15, "RPBE": 2.97}], "agreement": {"margin": 0.3, "all methods": {"on_each_member's_sign": {"agree": 6, "disagree": 0}, "on_each_pair's_order": {"agree": 11, "disagree": 0, "too_close_to_tell": 4}}, "r²SCAN+rVV10 against r²SCAN": {"on_each_member's_sign": {"agree": 6, "disagree": 0}, "on_each_pair's_order": {"agree": 12, "disagree": 0, "too_close_to_tell": 3}, "mean_difference": -0.0683, "mean_absolute_difference_as_percent_of_the_mean_size": 1.6, "mean_absolute_difference_in_changes_between_members_as_percent_of_their_mean_size": 4.6}, "PBEsol against r²SCAN": {"on_each_member's_sign": {"agree": 6, "disagree": 0}, "on_each_pair's_order": {"agree": 11, "disagree": 0, "too_close_to_tell": 4}, "mean_difference": -0.595, "mean_absolute_difference_as_percent_of_the_mean_size": 13.0, "mean_absolute_difference_in_changes_between_members_as_percent_of_their_mean_size": 27.8}, "RPBE against r²SCAN": {"on_each_member's_sign": {"agree": 6, "disagree": 0}, "on_each_pair's_order": {"agree": 12, "disagree": 0, "too_close_to_tell": 3}, "mean_difference": -0.14, "mean_absolute_difference_as_percent_of_the_mean_size": 4.7, "mean_absolute_difference_in_changes_between_members_as_percent_of_their_mean_size": 14.7}}}]}